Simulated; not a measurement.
{"material": "R-3m NiCl₂(0001) on C2/m MnPS₃(001)", "family": "junctions of semiconductors and insulators", "design": {"substrate": "MnPS3", "film": "NiCl2", "fit": 1}, "method": "One abrupt interface between two stoichiometric slabs in vacuum, at 0 K, with the film strained to the substrate. Indices are on the axes of each space group's standard setting. Each crystal was relaxed beforehand in r²SCAN+rVV10 in VASP. The learned potential PET-MAD ranked its faces and endings, and with D3 chose the arrangement, and but for magnetic metals and some other magnets set the film's thinning and inner displacements and each slab's far face, which DFT holds as they are. r²SCAN+rVV10 in our DFT code (PAW, 480 eV, dipole correction) relaxed up to 6 Å on each side of the interface, and the same atoms of each slab alone, for up to three pairs of endings. The values are those of the pair with the highest work of separation less the cost of its two cuts, which is the potential's less what the bare slabs gain in DFT. Band edges are those of the unstrained bulk crystals in HSE06, plus any spin–orbit shift from r²SCAN in VASP, lined up by the atoms' potentials in each slab's middle, and followed to the interface along any field there.", "check_against_measurements": {"summary": "The valence offsets were compared with published measurements on 103 pairs, whatever face was measured, and the conduction offsets on 40, many of them derived from measured gaps. They were 0.91 and 0.93 eV off (root mean square). Half of the valence offsets were within 0.38 eV, but 19 missed by over 1 eV, and the worst by 3.9 eV. Sorted afterwards, those with a face that is said to be made neutral by a partly filled plane, or with a warning of a field, did no better than predicting no change, and those with a gap of over 6 eV were about 1.2 eV off. The work and the dipole are unchecked. About a fifth of the library was added after this comparison: most of its magnets, ordered alloys and semimetals, every crystal of over 24 atoms, and those with Pr, Nd or a noble gas.", "properties": {"valence offset": {"bar": "missed, with a mean error in a change of 0.92 eV, against a bar of 0.35 and 1.76 for predicting no change", "least_change_taken_as_resolved": "0.95 eV"}, "conduction offset": {"bar": "missed, with a mean error in a change of 0.70 eV, against a bar of 0.35 and 1.42 for predicting no change", "least_change_taken_as_resolved": "0.95 eV"}}}, "known_limit": "Our DFT code often warns that a k-mesh, which is shifted off Γ, lacks the crystal's symmetry. For 107 bulk crystals with that warning, the HSE06 gaps were within 0.1 eV of VASP's. Its effect on the slabs is untested.", "warnings": ["HSE06 can miss a magnet's gap by over 1 eV. It makes those of iron(III)'s and chromium(III)'s oxides too wide, and those of manganese(II)'s compounds too narrow.", "Only one relative direction of the two magnets' spins was tried.", "Nothing tests how far the two crystals would react in time, or whether this interface could be grown. Other faces, endings or oxygen contents can give very different values."], "substrate": {"formula": "MnPS3", "space_group": "C2/m", "lattice_lengths_A": [6.027, 10.438, 6.794], "face": "(001)", "cells_in_the_ending": 1, "outer_planes_before_relaxing": "S₃, P at 0.5 Å, Mn₂ at 1.6 Å, P at 2.7 Å", "on_the_relaxed_bare_face": "each element's outermost atom lies at a depth of 0.0 Å for S, 0.5 Å for P and 1.6 Å for Mn", "space_group_note": "The group is that without the spins. The cell was relaxed in a magnetic order of lower symmetry.", "hse06_gap_eV": 2.99, "r2scan_rvv10_gap_without_spin_orbit_coupling_eV": 1.91, "spin_orbit_coupling_included": false, "bare_ionisation_energy_eV": 6.69, "bare_electron_affinity_eV": 3.7}, "film": {"formula": "NiCl2", "space_group": "R-3m", "lattice_lengths_A": [3.446, 3.446, 17.095], "face": "(0001)", "cells_in_the_ending": 1, "outer_planes_before_relaxing": "Cl, Ni at 1.3 Å, Cl at 2.6 Å", "on_the_relaxed_bare_face": "each element's outermost atom lies at a depth of 0.0 Å for Cl and 1.3 Å for Ni", "note": "The lattice lengths are the unstrained crystal's, and the bare levels the strained film's.", "hse06_gap_eV": 4.23, "r2scan_rvv10_gap_without_spin_orbit_coupling_eV": 2.34, "spin_orbit_coupling_included": false, "bare_ionisation_energy_eV": 8.15, "bare_electron_affinity_eV": 3.91}, "fit": "3 cells of NiCl₂(0001) on 1 of MnPS₃(001), with [10-10] along [1-10], in 31.5 Å² and 66 atoms; the film is strained by +1.0% and +1.0% in the plane and −1.1% along its normal", "values": {"valence_offset_eV": -1.49, "conduction_offset_eV": -0.24, "work_of_separation_J_per_m2": 0.26, "shortest_distance_across_A": 3.67, "interface_dipole_eV": -0.03, "alignment": "staggered (type II), with the lower conduction edge in NiCl₂ and the higher valence edge in MnPS₃"}, "standard_errors": {}, "definitions": {"valence_offset_eV": "The film's valence edge less the substrate's.", "conduction_offset_eV": "The film's conduction edge less the substrate's.", "work_of_separation_J_per_m2": "The energy to part the interface into two relaxed slabs, with the film still strained.", "shortest_distance_across_A": "The shortest distance between an atom of the substrate and one of the film.", "interface_dipole_eV": "How far joining raises the film's levels against the substrate's, from where a common vacuum level puts them."}, "search": ["the learned potential PET-MAD, with D3's dispersion, relaxed 32 placings, and has a work of separation of 0.25 J/m² for this one", "MnPS₃ ends, before relaxing and in one cell of its face, in S₃, P at 0.5 Å, Mn₂ at 1.6 Å, P at 2.7 Å", "NiCl₂ ends, before relaxing and in one cell of its face, in Cl, Ni at 1.3 Å, Cl at 2.6 Å", "the potential has no spin, and was given Mg in place of Mn and Mg in place of Ni", "in the search, magnetic MnPS₃ kept its bulk's structure throughout", "in the search, magnetic NiCl₂ kept its bulk's structure throughout"], "other_endings": [], "bonding": "shortest distance across 3.67 Å (Cl–S, the film's atom first); contacts within 1.17 times their covalent radii and 0.7 Å of both atoms' shortest: none", "magnetism": ["bulk MnPS₃ is antiferromagnetic, with 4.4 µB on Mn, which came lowest from 10 collinear starts in VASP's r²SCAN before it was relaxed, though another nearly ties with it; longer and non-collinear orders weren't tried, and the real crystal's may differ", "in our DFT code's spheres, which differ from VASP's, its magnetic atoms nearest the interface have 4.3 µB on Mn, against 4.3 µB on Mn at the bare face; inside the slab they have 4.3 µB on Mn", "MnPS₃'s cells are counted as magnetic ones, and its slab's moments needn't cancel", "bulk NiCl₂ is antiferromagnetic, with 1.6 µB on Ni, which came lowest from 4 collinear starts in VASP's r²SCAN before it was relaxed, by 2 meV for each magnetic atom; longer and non-collinear orders weren't tried, and the real crystal's may differ", "in our DFT code's spheres, which differ from VASP's, its magnetic atoms nearest the interface have 1.6 µB on Ni, against 1.6 µB on Ni at the bare face; inside the slab they have 1.6 µB on Ni", "NiCl₂'s cells are counted as magnetic ones, and its slab's moments needn't cancel", "with spins started as in the bulk, the joined cell has 0.0 µB, and its parts 0.0"], "moments_of_the_structures_atoms_bohr_magnetons": [0.0, -0.0, -0.0, 0.0, 4.33, -4.33, -0.0, 0.0, 0.0, -0.0, -0.0, 0.0, -0.0, 0.0, 4.33, -4.33, -0.0, 0.0, 0.0, -0.0, 0.0, 0.0, 0.0, 0.0, 4.33, -4.33, 0.0, 0.0, 0.0, 0.0, -0.17, -1.59, -0.17, 0.17, 1.59, 0.17, -0.17, -1.59, -0.17, 0.17, 1.59, 0.17, -0.17, -1.59, -0.17, 0.17, 1.59, 0.17, -0.17, -1.59, -0.17, 0.17, 1.59, 0.17, -0.17, -1.59, -0.17, 0.17, 1.59, 0.17, -0.17, -1.59, -0.17, 0.17, 1.59, 0.17], "structure": {"cell_A": [[3.014, -5.219, 0.0], [6.027, 0.0, 0.0], [0.0, 0.0, 53.76]], "symbols": "S S S P Mn Mn P S S S S S S P Mn Mn P S S S S S S P Mn Mn P S S S Cl Ni Cl Cl Ni Cl Cl Ni Cl Cl Ni Cl Cl Ni Cl Cl Ni Cl Cl Ni Cl Cl Ni Cl Cl Ni Cl Cl Ni Cl Cl Ni Cl Cl Ni Cl", "substrate_atoms": 30, "positions_from_the_learned_potential_A": [[6.05, -1.7, 7.41], [3.03, -3.52, 7.41], [3.11, 0.0, 7.42], [5.07, 0.0, 7.93], [2.05, -1.74, 9.03], [5.07, -3.48, 9.03], [5.06, -0.0, 10.13], [1.0, -0.0, 10.64], [7.1, -3.52, 10.65], [4.09, -1.7, 10.65], [2.01, -1.7, 13.91], [5.02, -3.52, 13.91], [5.1, 0.0, 13.92], [1.03, 0.0, 14.43], [4.04, -1.74, 15.53], [7.05, -3.48, 15.53], [1.02, -0.0, 16.62], [2.98, -0.0, 17.14], [3.06, -3.52, 17.14], [6.07, -1.7, 17.14], [3.99, -1.7, 20.41], [7.01, -3.52, 20.41], [1.06, 0.0, 20.42], [3.02, 0.0, 20.93], [6.03, -1.74, 22.02], [3.01, -3.48, 22.02], [3.01, -0.0, 23.12], [4.97, -0.0, 23.63], [5.05, -3.52, 23.64], [2.03, -1.7, 23.64], [3.0, -0.21, 46.35], [5.0, -0.21, 45.04], [7.01, -3.69, 43.74], [5.0, -0.21, 40.71], [7.01, -3.69, 39.4], [3.0, -0.21, 38.1], [7.01, -3.69, 35.07], [3.0, -0.21, 33.77], [5.0, -3.69, 32.46], [3.0, -0.21, 29.44], [5.0, -0.21, 28.13], [7.01, -3.69, 26.83], [3.0, -3.69, 46.35], [5.0, -3.69, 45.04], [4.0, -1.95, 43.74], [5.0, -3.69, 40.71], [4.0, -1.95, 39.4], [3.0, -3.69, 38.1], [4.0, -1.95, 35.07], [3.0, -3.69, 33.77], [1.99, -1.95, 32.46], [3.0, -3.69, 29.44], [5.0, -3.69, 28.13], [4.0, -1.95, 26.83], [6.01, -1.95, 46.35], [1.99, -1.95, 45.04], [0.99, -0.21, 43.74], [1.99, -1.95, 40.71], [0.99, -0.21, 39.4], [6.01, -1.95, 38.1], [0.99, -0.21, 35.07], [6.01, -1.95, 33.77], [5.0, -0.21, 32.46], [6.01, -1.95, 29.44], [1.99, -1.95, 28.13], [0.99, -0.21, 26.83]], "relaxed_positions_A": [[6.05, -1.7, 7.41], [3.03, -3.52, 7.41], [3.11, 0.0, 7.42], [5.07, 0.0, 7.93], [2.05, -1.74, 9.03], [5.07, -3.48, 9.03], [5.06, 0.0, 10.13], [1.0, 0.0, 10.64], [7.1, -3.52, 10.65], [4.09, -1.7, 10.65], [2.01, -1.7, 13.91], [5.02, -3.52, 13.91], [5.1, 0.0, 13.92], [1.03, 0.0, 14.43], [4.04, -1.74, 15.53], [7.05, -3.48, 15.53], [1.02, 0.0, 16.62], [2.98, 0.0, 17.14], [3.06, -3.52, 17.14], [6.07, -1.7, 17.14], [4.0, -1.7, 20.4], [7.01, -3.52, 20.41], [1.05, -0.0, 20.41], [3.02, -0.0, 20.92], [6.03, -1.75, 22.02], [3.01, -3.48, 22.02], [3.01, -0.0, 23.12], [4.98, -0.0, 23.64], [5.05, -3.52, 23.64], [2.03, -1.7, 23.64], [3.0, -0.21, 46.36], [5.0, -0.21, 45.06], [7.01, -3.69, 43.75], [5.0, -0.21, 40.72], [7.01, -3.69, 39.42], [3.0, -0.21, 38.11], [7.01, -3.69, 35.09], [3.0, -0.21, 33.78], [5.0, -3.69, 32.48], [3.0, -0.21, 29.43], [5.0, -0.21, 28.13], [7.01, -3.69, 26.82], [3.0, -3.69, 46.36], [5.0, -3.69, 45.06], [4.0, -1.95, 43.75], [5.0, -3.69, 40.72], [4.0, -1.95, 39.42], [3.0, -3.69, 38.11], [4.0, -1.95, 35.09], [3.0, -3.69, 33.78], [1.99, -1.95, 32.48], [3.0, -3.69, 29.43], [5.0, -3.69, 28.13], [4.0, -1.95, 26.82], [6.01, -1.95, 46.36], [1.99, -1.95, 45.06], [0.99, -0.21, 43.75], [1.99, -1.95, 40.72], [0.99, -0.21, 39.42], [6.01, -1.95, 38.11], [0.99, -0.21, 35.09], [6.01, -1.95, 33.78], [5.0, -0.21, 32.48], [6.01, -1.95, 29.43], [1.99, -1.95, 28.13], [0.99, -0.21, 26.82]], "largest_force_eV_per_A": 0.013}, "run_times": ["structure search with the learned potential PET-MAD and D3 (66 atoms): 76 s on 16 vCPUs (Intel Xeon).", "r²SCAN+rVV10 potentials and edges of a bulk crystal in our DFT code, 2 runs (6 to 10 atoms): 8 to 22 s each on 16 vCPUs (AMD EPYC).", "HSE06 band edges of a bulk crystal in our DFT code, 2 runs (6 to 10 atoms): 24 to 52 s each on 16 vCPUs (AMD EPYC, Intel Xeon).", "r²SCAN+rVV10 relaxation of a slab in our DFT code, 3 runs (30 to 66 atoms): 35 to 195 s each on 16 vCPUs (AMD EPYC, Intel Xeon).", "r²SCAN+rVV10 single point of a slab in our DFT code, 3 runs (30 to 66 atoms): 15 to 247 s each on 16 vCPUs (AMD EPYC)."]}